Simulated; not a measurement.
{"formula": "Sc2NbMn5B2", "space_group": "P4/mbm", "property": "Bader charges", "method": {"name": "r²SCAN, with Bader's analysis of the density", "program": "our DFT code", "known_error": "In our tests on over 100 crystals, our DFT code's and VASP's mean charges of an element differed by 0.01 e in the median, and by about 0.3 e at most, in perchlorates, where our DFT code's match a calculation with all the electrons."}, "notes": ["Sites are numbered by element in the order of the structure's list, and are given only where an element's atoms differ by 0.05 e or more.", "A Bader charge is not an oxidation state: in a salt it's usually smaller, and in an alloy it also counts how the atoms share the space.", "Our own script averages the atoms' charges, and gives any maximum of the density on a bond between two like atoms of a non-metal or metalloid to those atoms.", "Electrons between the atoms, as in an electride, count as an atom's unless the density has a maximum there.", "The remaining notes are on the crystal's structure and ground state.", "r²SCAN can give a metal moments that are too large, or that the real one lacks, and can choose the wrong order."], "structure": {"cell": {"a": 9.193, "c": 3.123}, "sites": [["Sc", "4g", 0.1758, 0.6758, 0], ["Nb", "2a", 0, 0, 0], ["Mn", "2c", 0, 0.5, 0.5], ["Mn", "8j", 0.0687, 0.2241, 0.5], ["B", "4g", 0.3825, 0.8825, 0]], "relaxed_in": "r²SCAN", "starting_structure": "a guess, made by putting other elements into a known structure and scaling its cell"}, "values": {"mean_charges_e": {"Sc": 1.48, "Nb": 0.22, "Mn": -0.17, "B": -1.17}, "charges_of_unlike_sites_e": {"Mn1": 0.07, "Mn2": -0.23}, "mean_basin_volumes_Å3": {"Sc": 10.5, "Nb": 17.5, "Mn": 14.2, "B": 11.3}}, "ground_state": {"method": "r²SCAN", "program": "our DFT code", "energy_above_hull_meV_per_atom": 140, "magnetic_order": "ferrimagnetic"}, "run_times": {"this_property": ["Our DFT code, r²SCAN single point with Bader charges (20 atoms, 324 k-points, spin-polarised): 68 s on 16 vCPUs (Intel Xeon)."]}}